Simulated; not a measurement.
{"series": "Reactions with HCl in the gas: protolysis, by its H–Cl, at a precursor's CH2CHCH2", "what_changes": "the precursor, which may be a fragment of one or the product of its earlier exchanges, and may never have been made", "about": "These values are gathered from the members' own records, and the series may have further members that aren't given here. A pair of members is compared in the methods that have both. The methods disagree on it if two put it in opposite orders, each by more than any stated margin, and it's otherwise too close to tell if one is within that margin. Signs are counted likewise. A percentage is null where the mean size is within the margin. Agreement between methods doesn't show that they're right.", "quantities": [{"quantity": "the reaction's enthalpy at 298 K, in kJ/mol", "methods_and_checks": ["Single points in def2-TZVPD in PySCF, on ωB97X-D3(BJ) structures (or in a few cases ωB97X-V's) that the learned potential OrbMol-v2 proposed, with harmonic thermal terms. Each is one reaction of free molecules in the gas, which was listed by rule, and the pair may react faster in another way. Against measurements on small molecules, ωB97M-V missed three of our five marks. Its reaction enthalpies are off by 7 kJ/mol on average (8%) in 27 cases with no transition metal, which passed, and by 20 (24%) in 14 with one, which missed. Its 16 rates of abstraction are off threefold on average, which passed. Its 12 other rates are off twentyfold, and their changes between like cases by 106%, which missed. The worst are its only two of transition metals: Ti(NMe2)4 with NH3 is ten million times too slow, for no known reason, and Fe(CO)4 with H2, which changes spin, 20,000 times too fast. Its 20 activation energies are off by 7 kJ/mol (42%), which missed. In that order CCSD(T), which lacks that Ti case, is off by 6%, 16%, elevenfold, eightfold and 21%. Four more cases have no calculated rate. Nearly all the rates are of silanes and germanes, and none is of Mo, W, Ru, Rh or Ir, nor of an exchange between centres, a silylation, an addition to an oxo or a transfer of O."], "members": [{"member": "Co(CH2CHCH2)(CO)3 + HCl → CoCl(CO)3 + CH3CHCH2 (CoCl(CO)3 as a triplet)", "note": "Its own record has doubts.", "ωB97M-V": -82.9, "PW6B95-D3(BJ)": -77.2, "PBE0-D3(BJ)": -63.5, "r²SCAN-D4": -5.6}, {"member": "Ir(CH2CHCH2)(CO)3 + HCl → IrCl(CO)3 + CH3CHCH2", "note": "Its own record has doubts.", "ωB97M-V": -57.2, "PW6B95-D3(BJ)": -65.7, "PBE0-D3(BJ)": -50.9, "r²SCAN-D4": -52.3}, {"member": "Mo(CH2CHCH2)4 + HCl → Mo(CH2CHCH2)3Cl + CH3CHCH2", "ωB97M-V": -65.5, "PW6B95-D3(BJ)": -58.2, "PBE0-D3(BJ)": -64.2, "r²SCAN-D4": -70.3}, {"member": "Mo(CH2CHCH2)Cp(CO)2 + HCl → MoCpCl(CO)2 + CH3CHCH2 (Cp is cyclopentadienyl, C5H5)", "ωB97M-V": 14.5, "PW6B95-D3(BJ)": 17.5, "PBE0-D3(BJ)": 26.5, "r²SCAN-D4": 18.1}, {"member": "Ni(CH2CHCH2)2 + HCl → Ni(CH2CHCH2)Cl + CH3CHCH2", "note": "Its own record has doubts.", "ωB97M-V": -24.7, "PW6B95-D3(BJ)": -25.3, "PBE0-D3(BJ)": -20.2, "r²SCAN-D4": -10.5}, {"member": "Ni(CH2CHCH2)Cp + HCl → NiCpCl + CH3CHCH2 (Cp is cyclopentadienyl, C5H5) (NiCpCl as a triplet)", "note": "Its own record has doubts.", "ωB97M-V": -75.2, "PW6B95-D3(BJ)": -78.1, "PBE0-D3(BJ)": -75.2, "r²SCAN-D4": -35.5}, {"member": "Pt(CH2CHCH2)2 + HCl → Pt(CH2CHCH2)Cl + CH3CHCH2", "note": "Its own record has doubts.", "ωB97M-V": -17.9, "PW6B95-D3(BJ)": -25.5, "PBE0-D3(BJ)": -18.1, "r²SCAN-D4": -23.0}, {"member": "Rh(CH2CHCH2)(CO)2 + HCl → RhCl(CO)2 + CH3CHCH2", "note": "Its own record has doubts.", "ωB97M-V": 28.7, "PW6B95-D3(BJ)": 26.3, "PBE0-D3(BJ)": 29.4, "r²SCAN-D4": 29.8}, {"member": "Rh(CH2CHCH2)3 + HCl → Rh(CH2CHCH2)2Cl + CH3CHCH2", "ωB97M-V": -42.8, "PW6B95-D3(BJ)": -47.9, "PBE0-D3(BJ)": -40.8, "r²SCAN-D4": -39.3}, {"member": "Ru(CH2CHCH2)2(cod) + HCl → Ru(CH2CHCH2)(cod)Cl + CH3CHCH2 (cod is 1,5-cyclooctadiene, C8H12)", "ωB97M-V": -7.5, "PW6B95-D3(BJ)": -15.8, "PBE0-D3(BJ)": -12.6, "r²SCAN-D4": -16.6}], "agreement": {"margin": 4.0, "all methods": {"on_each_member's_sign": {"agree": 10, "disagree": 0}, "on_each_pair's_order": {"agree": 31, "disagree": 12, "too_close_to_tell": 2}}, "PW6B95-D3(BJ) against ωB97M-V": {"on_each_member's_sign": {"agree": 10, "disagree": 0}, "on_each_pair's_order": {"agree": 42, "disagree": 1, "too_close_to_tell": 2}, "mean_difference": -1.94, "mean_absolute_difference_as_percent_of_the_mean_size": 12.3, "mean_absolute_difference_in_changes_between_members_as_percent_of_their_mean_size": 14.9}, "PBE0-D3(BJ) against ωB97M-V": {"on_each_member's_sign": {"agree": 10, "disagree": 0}, "on_each_pair's_order": {"agree": 41, "disagree": 1, "too_close_to_tell": 3}, "mean_difference": 4.09, "mean_absolute_difference_as_percent_of_the_mean_size": 12.4, "mean_absolute_difference_in_changes_between_members_as_percent_of_their_mean_size": 17.0}, "r²SCAN-D4 against ωB97M-V": {"on_each_member's_sign": {"agree": 10, "disagree": 0}, "on_each_pair's_order": {"agree": 33, "disagree": 11, "too_close_to_tell": 1}, "mean_difference": 12.5, "mean_absolute_difference_as_percent_of_the_mean_size": 39.2, "mean_absolute_difference_in_changes_between_members_as_percent_of_their_mean_size": 58.2}}}, {"quantity": "the enthalpy of the fastest path's highest saddle over the free reactants at 298 K, in kJ/mol", "methods_and_checks": ["Single points in def2-TZVPD in PySCF, on ωB97X-D3(BJ) structures (or in a few cases ωB97X-V's) that the learned potential OrbMol-v2 proposed, with harmonic thermal terms. Each is one reaction of free molecules in the gas, which was listed by rule, and the pair may react faster in another way. Against measurements on small molecules, ωB97M-V missed three of our five marks. Its reaction enthalpies are off by 7 kJ/mol on average (8%) in 27 cases with no transition metal, which passed, and by 20 (24%) in 14 with one, which missed. Its 16 rates of abstraction are off threefold on average, which passed. Its 12 other rates are off twentyfold, and their changes between like cases by 106%, which missed. The worst are its only two of transition metals: Ti(NMe2)4 with NH3 is ten million times too slow, for no known reason, and Fe(CO)4 with H2, which changes spin, 20,000 times too fast. Its 20 activation energies are off by 7 kJ/mol (42%), which missed. In that order CCSD(T), which lacks that Ti case, is off by 6%, 16%, elevenfold, eightfold and 21%. Four more cases have no calculated rate. Nearly all the rates are of silanes and germanes, and none is of Mo, W, Ru, Rh or Ir, nor of an exchange between centres, a silylation, an addition to an oxo or a transfer of O."], "members": [{"member": "Co(CH2CHCH2)(CO)3 + HCl → CoCl(CO)3 + CH3CHCH2 (CoCl(CO)3 as a triplet)", "note": "Its own record has doubts.", "ωB97M-V": 67.4, "PW6B95-D3(BJ)": 68.2, "PBE0-D3(BJ)": 65.9, "r²SCAN-D4": 120.9}, {"member": "Ir(CH2CHCH2)(CO)3 + HCl → IrCl(CO)3 + CH3CHCH2", "note": "Its own record has doubts.", "ωB97M-V": 49.8, "PW6B95-D3(BJ)": 41.1, "PBE0-D3(BJ)": 27.8, "r²SCAN-D4": 15.5}, {"member": "Mo(CH2CHCH2)4 + HCl → Mo(CH2CHCH2)3Cl + CH3CHCH2", "ωB97M-V": 86.4, "PW6B95-D3(BJ)": 77.1, "PBE0-D3(BJ)": 72.1, "r²SCAN-D4": 67.2}, {"member": "Mo(CH2CHCH2)Cp(CO)2 + HCl → MoCpCl(CO)2 + CH3CHCH2 (Cp is cyclopentadienyl, C5H5)", "ωB97M-V": 81.3, "PW6B95-D3(BJ)": 86.7, "PBE0-D3(BJ)": 88.8, "r²SCAN-D4": 89.5}, {"member": "Ni(CH2CHCH2)2 + HCl → Ni(CH2CHCH2)Cl + CH3CHCH2", "note": "Its own record has doubts.", "ωB97M-V": 40.7, "PW6B95-D3(BJ)": 38.5, "PBE0-D3(BJ)": 26.8, "r²SCAN-D4": 9.9}, {"member": "Ni(CH2CHCH2)Cp + HCl → NiCpCl + CH3CHCH2 (Cp is cyclopentadienyl, C5H5) (NiCpCl as a triplet)", "note": "Its own record has doubts.", "ωB97M-V": 73.8, "PW6B95-D3(BJ)": 71.2, "PBE0-D3(BJ)": 63.3, "r²SCAN-D4": 99.5}, {"member": "Pt(CH2CHCH2)2 + HCl → Pt(CH2CHCH2)Cl + CH3CHCH2", "note": "Its own record has doubts.", "ωB97M-V": 75.7, "PW6B95-D3(BJ)": 73.4, "PBE0-D3(BJ)": 64.2, "r²SCAN-D4": 58.1}, {"member": "Rh(CH2CHCH2)(CO)2 + HCl → RhCl(CO)2 + CH3CHCH2", "note": "Its own record has doubts.", "ωB97M-V": 70.2, "PW6B95-D3(BJ)": 68.4, "PBE0-D3(BJ)": 55.9, "r²SCAN-D4": 46.7}, {"member": "Rh(CH2CHCH2)3 + HCl → Rh(CH2CHCH2)2Cl + CH3CHCH2", "ωB97M-V": 41.3, "PW6B95-D3(BJ)": 35.1, "PBE0-D3(BJ)": 24.1, "r²SCAN-D4": 17.0}, {"member": "Ru(CH2CHCH2)2(cod) + HCl → Ru(CH2CHCH2)(cod)Cl + CH3CHCH2 (cod is 1,5-cyclooctadiene, C8H12)", "ωB97M-V": 65.6, "PW6B95-D3(BJ)": 59.9, "PBE0-D3(BJ)": 69.6, "r²SCAN-D4": 65.5}], "agreement": {"margin": 4.0, "all methods": {"on_each_member's_sign": {"agree": 10, "disagree": 0}, "on_each_pair's_order": {"agree": 26, "disagree": 10, "too_close_to_tell": 9}}, "PW6B95-D3(BJ) against ωB97M-V": {"on_each_member's_sign": {"agree": 10, "disagree": 0}, "on_each_pair's_order": {"agree": 36, "disagree": 1, "too_close_to_tell": 8}, "mean_difference": -3.26, "mean_absolute_difference_as_percent_of_the_mean_size": 6.9, "mean_absolute_difference_in_changes_between_members_as_percent_of_their_mean_size": 27.3}, "PBE0-D3(BJ) against ωB97M-V": {"on_each_member's_sign": {"agree": 10, "disagree": 0}, "on_each_pair's_order": {"agree": 31, "disagree": 4, "too_close_to_tell": 10}, "mean_difference": -9.37, "mean_absolute_difference_as_percent_of_the_mean_size": 17.9, "mean_absolute_difference_in_changes_between_members_as_percent_of_their_mean_size": 58.0}, "r²SCAN-D4 against ωB97M-V": {"on_each_member's_sign": {"agree": 10, "disagree": 0}, "on_each_pair's_order": {"agree": 29, "disagree": 9, "too_close_to_tell": 7}, "mean_difference": -6.24, "mean_absolute_difference_as_percent_of_the_mean_size": 36.4, "mean_absolute_difference_in_changes_between_members_as_percent_of_their_mean_size": 167.4}}}]}